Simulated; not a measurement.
{"formula": "La2Ag3Al", "space_group": "Cm", "property": "plasma frequency and Fermi velocity", "method": {"name": "r²SCAN", "program": "The DFT code and BoltzTraP2 26.3.1", "known_error": "In our tests on 28 metals, its plasma frequencies missed the measured ones by 13% in the median and were mostly too high, most of all in the magnets Fe and FeSn, at 1.7 and 2.6 times the measured."}, "notes": ["BoltzTraP2 interpolated the bands from 1139 irreducible k-points. The sums over the Fermi surface are at 300 K, without spin–orbit coupling. The plasma frequency is Drude's, unscreened. All electrons are taken to have one mean free path λ, which isn't calculated. Correlations that make electrons heavier are left out."], "structure": {"cell": {"a": 10.87, "b": 4.732, "c": 7.522, "beta": 131.26}, "sites": [["La", "2a", 0, 0, 0], ["La", "2a", 0.0795, 0, 0.5852], ["Ag", "2a", 0.3654, 0, 0.5716], ["Ag", "2a", 0.3891, 0, 0.1866], ["Ag", "2a", 0.7019, 0, 0.0135], ["Al", "2a", 0.712, 0, 0.4042]], "relaxed_in": "r²SCAN", "starting_structure": "a guess, made by putting other elements into another crystal's structure, and relaxing or resizing it with learned potentials"}, "values": {"plasma_frequency_eV": 2.8, "rms_fermi_velocity_1e5_m_per_s": 3.42, "resistivity_times_mean_free_path_1e-16_ohm_m2": 24.0, "lowest_plasma_frequency_eV": 2.31, "highest_plasma_frequency_eV": 3.09, "resistivity_times_mean_free_path_along_best_axis_1e-16_ohm_m2": 20.6, "resistivity_times_mean_free_path_along_worst_axis_1e-16_ohm_m2": 29.8}, "ground_state": {"method": "r²SCAN", "program": "dft", "energy_above_hull_meV_per_atom": 16, "magnetic_order": "none"}, "notes_on_the_results": {"notes": ["The plasma frequency is 3.09 eV at 2° from the normal to the bc plane, 2.94 along b and 2.31 at 2° from c, with a root mean square of 2.80. On their own k-mesh, these sums have 0.62 states per eV and atom at the Fermi level.", "The resistivity times λ is 20.6 × 10⁻¹⁶ Ω m² at 2° from the normal to the bc plane, 23.3 along b and 29.8 at 2° from c, with a harmonic mean of 24.0."]}, "run_times": {"this_property": ["r²SCAN single point with band energies (6 atoms, 320 k-points, bands at 152 k-points): 29 s on 4 vCPUs (AMD EPYC).", "r²SCAN single point with band energies, 4 runs (6 atoms, 320 k-points): from 11 s (bands at 384 k-points) to 27 s (bands at 1,139 k-points) on 16 vCPUs (AMD EPYC), summing to 71 s.", "BoltzTraP2, band interpolation and Boltzmann transport, 3 runs (6 atoms, 4 bands): from 4 s (152 irreducible k-points) to 5 s (1,139 irreducible k-points) on 4 vCPUs (AMD EPYC), summing to 14 s.", "Together these used 22 vCPU-minutes."]}}